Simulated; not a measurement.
{"formula": "Y2MnC2", "space_group": "Pnma", "property": "plasma frequency and Fermi velocity", "method": {"name": "r²SCAN", "program": "The DFT code and BoltzTraP2 26.3.1", "known_error": "In our tests on 28 metals, its plasma frequencies missed the measured ones by 13% in the median and were mostly too high, most of all in the magnets Fe and FeSn, at 1.7 and 2.6 times the measured."}, "notes": ["BoltzTraP2 interpolated the bands from 132 irreducible k-points. The sums over the Fermi surface are at 300 K, without spin–orbit coupling. The plasma frequency is Drude's, unscreened. All electrons are taken to have one mean free path λ, which isn't calculated. Correlations that make electrons heavier are left out.", "These are the figures of the magnetic order that is given, and can change much with that order.", "The remaining notes are on the crystal's structure and ground state.", "r²SCAN can give a metal moments that are too large, or that the real one lacks, and can choose the wrong order."], "values": {"plasma_frequency_eV": 2.68, "rms_fermi_velocity_1e5_m_per_s": 4.24, "resistivity_times_mean_free_path_1e-16_ohm_m2": 29.7, "lowest_plasma_frequency_eV": 1.25, "highest_plasma_frequency_eV": 3.27, "resistivity_times_mean_free_path_along_best_axis_1e-16_ohm_m2": 20.0, "resistivity_times_mean_free_path_along_worst_axis_1e-16_ohm_m2": 147}, "structure": {"cell": {"a": 6.333, "b": 5.039, "c": 9.783}, "sites": [["Y", "4c", 0.0299, 0.25, 0.217], ["Y", "4c", 0.1844, 0.25, 0.5559], ["Mn", "4c", 0.2293, 0.25, 0.8561], ["C", "4c", 0.3044, 0.25, 0.033], ["C", "4c", 0.4638, 0.25, 0.7399]], "relaxed_in": "r²SCAN", "starting_structure": "a guess, made by putting other elements into another crystal's structure, and relaxing or resizing it with learned potentials"}, "ground_state": {"method": "r²SCAN", "program": "dft", "energy_above_hull_meV_per_atom": 24, "magnetic_order": "antiferromagnetic"}, "notes_on_the_results": {"notes": ["The plasma frequency is 3.27 eV along a, 3.06 along b and 1.25 along c, with a root mean square of 2.68. On their own k-mesh, these sums have 0.24 states per eV and atom at the Fermi level.", "The resistivity times λ is 20.0 × 10⁻¹⁶ Ω m² along a, 22.6 along b and 147 along c, with a harmonic mean of 29.7."]}, "run_times": {"this_property": ["r²SCAN single point with band energies, 3 runs (20 atoms, 288 k-points, spin-polarised): from 70 s (bands at 54 k-points) to 2.1 min (bands at 320 k-points) on 16 vCPUs (AMD EPYC), summing to 5.2 min.", "BoltzTraP2, band interpolation and Boltzmann transport, 2 runs (20 atoms, 14 bands): 3 s (132 irreducible k-points) and 4 s (54 irreducible k-points) on 4 vCPUs (AMD EPYC).", "Together these used 83 vCPU-minutes."]}}